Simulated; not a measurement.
{"series": "Local modes of Zn_Al–H_i(0) across hosts", "what_changes": "the host", "about": "These values are gathered from the members' own records, and the series may have further members that aren't given here. A pair of members is compared in the methods that have both. The methods disagree on it if two put it in opposite orders, each by more than any stated margin, and it's otherwise too close to tell if one is within that margin. Signs are counted likewise. A percentage is null where the mean size is within the margin. Agreement between methods doesn't show that they're right.", "quantities": [{"quantity": "the harmonic wavenumber of the highest local vibrational mode of the defect's light atoms and their neighbours, in cm⁻¹", "methods_and_checks": ["Plane-wave PAW DFT in VASP, by finite displacements, in cells of 64 to 224 sites. Each method relaxes the defect itself, on one fixed lattice. A mode counts as local only outside the host's phonon bands, so a defect with none may still vibrate faster than one whose mode lies in a gap between them. Another method's value is for the mode that is highest in r²SCAN, though it may not be that method's own highest. It's r²SCAN's value times their ratio, which may be from a smaller cell or fewer k-points. A small v is a vacancy. For modes of H, r²SCAN passed a check against 43 measured lines, mostly stretches, in Si, Ge, III–V and II–VI compounds and oxides. Taking the anharmonic fundamental where one is given, it was 3.3% off on average and 12% at worst, and its changes between defects in one host were 15% off, with the right sign in all 61 that were over 3%. Ten of those stretches have only a harmonic value, which was 5% too high on average. With the same anharmonic shifts, HSE06 was about 4% off (mostly too high), PBEsol 6% (mostly too low) and RPBE 3%."], "members": [{"member": "wurtzite AlN", "note": "In r²SCAN it lies 289% above the host's phonon bands. The light atom with the largest share is H (95%), which is nearest to N at 1.01 Å and Zn at 1.78 Å.", "r²SCAN": 3492.0, "HSE06": 3605.0, "PBEsol": 3371.0, "RPBE": 3443.0}, {"member": "α-Al₂O₃", "note": "In r²SCAN it lies 264% above the host's phonon bands. The light atom with the largest share is H (94%), which is nearest to O at 0.99 Å.", "r²SCAN": 3192.0, "HSE06": 3282.0, "PBEsol": 2914.0, "RPBE": 3077.0}], "agreement": {"margin": 10.0, "all methods": {"on_each_member's_sign": {"agree": 2, "disagree": 0}, "on_each_pair's_order": {"agree": 1, "disagree": 0}}, "HSE06 against r²SCAN": {"on_each_member's_sign": {"agree": 2, "disagree": 0}, "on_each_pair's_order": {"agree": 1, "disagree": 0}, "mean_difference": 102.0, "mean_absolute_difference_as_percent_of_the_mean_size": 3.0, "mean_absolute_difference_in_changes_between_members_as_percent_of_their_mean_size": 7.7}, "PBEsol against r²SCAN": {"on_each_member's_sign": {"agree": 2, "disagree": 0}, "on_each_pair's_order": {"agree": 1, "disagree": 0}, "mean_difference": -200.0, "mean_absolute_difference_as_percent_of_the_mean_size": 6.0, "mean_absolute_difference_in_changes_between_members_as_percent_of_their_mean_size": 52.3}, "RPBE against r²SCAN": {"on_each_member's_sign": {"agree": 2, "disagree": 0}, "on_each_pair's_order": {"agree": 1, "disagree": 0}, "mean_difference": -82.0, "mean_absolute_difference_as_percent_of_the_mean_size": 2.5, "mean_absolute_difference_in_changes_between_members_as_percent_of_their_mean_size": 22.0}}}]}